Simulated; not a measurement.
{"title": "A molecule breaks one of a surface atom's bonds (the etchant: Cl₂; the proton's relay: none; the surface: β-Si₃N₄(0001) with 6.0 NH₂ and 6.0 NH per nm²; the site: 1; the bond: to *N (a back bond); the atom's end groups: Cl₂; the atom's bonds to the solid: 2; the earlier steps: 1 × HCl)", "sort": "a molecule breaks one of a surface atom's bonds", "series": [{"series": "A molecule breaks one of a surface atom's bonds (the proton's relay: none; the surface: β-Si₃N₄(0001) with 6.0 NH₂ and 6.0 NH per nm²; the site: 1; the bond: to *N (a back bond); the atom's end groups: Cl₂; the atom's bonds to the solid: 2; the earlier steps: 1 × HCl)", "what_changes": "the etchant", "here": "Cl₂"}, {"series": "A molecule breaks one of a surface atom's bonds (the etchant: Cl₂; the proton's relay: none; the atom's end groups: Cl₂; the atom's bonds to the solid: 2; the earlier steps: 1 × HCl; the kind of bond: one to the solid)", "what_changes": "the surface and its site, and where an atom has unlike bonds the one that breaks", "here": "β-Si₃N₄(0001) with 6.0 NH₂ and 6.0 NH per nm²; site 1; (*N)₂SiCl₂; bond to *N (a back bond)"}, {"series": "A molecule breaks one of a surface atom's bonds (the etchant: Cl₂; the proton's relay: none; the surface: β-Si₃N₄(0001) with 6.0 NH₂ and 6.0 NH per nm²; the site: 1; the atom's end groups at first: Cl; the kind of bond: one to the solid; the earlier steps' gas: HCl)", "what_changes": "the number of earlier steps on that atom, and where an atom has unlike bonds the one that breaks", "here": "1, (*N)₂SiCl₂, bond to *N (a back bond)"}, {"series": "A molecule breaks one of a surface atom's bonds (the etchant: X₂; the proton's relay: none; the surface: β-Si₃N₄(0001) with 6.0 NH₂ and 6.0 NH per nm²; the site: 1; the bond: to *N (a back bond); the atom's end groups: X₂; the atom's bonds to the solid: 2; the earlier steps: 1 × HX)", "what_changes": "the halogen X", "here": "Cl"}], "method": "The structures were to be converged with r²SCAN+rVV10 on a slab, in VASP 6.6.1, after any search for them with a learned potential.", "no_result": "The potential found no product of an earlier step that holds together. ", "run_times": ["r²SCAN+rVV10 relaxation in VASP, with the learned potential PET-MAD choosing the steps (157 atoms): 665 s on 16 vCPUs (AMD EPYC).", "r²SCAN+rVV10 single point in VASP, after a rough start in RPBE (157 atoms): 310 s on 32 vCPUs (AMD EPYC).", "search for the lowest product with the learned potential PET-MAD and D3(BJ), 2 runs (159 atoms): 622 to 628 s each on 16 vCPUs (AMD EPYC)."]}